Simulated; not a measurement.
{"formula": "SrIrAl9", "space_group": "P6_3/mmc", "property": "Bader charges", "method": {"name": "r²SCAN, with Bader's analysis of the density", "program": "our DFT code", "known_error": "In our tests on over 100 crystals, our DFT code's and VASP's mean charges of an element differed by 0.01 e in the median, and by about 0.3 e at most, in perchlorates, where our DFT code's match a calculation with all the electrons."}, "notes": ["Sites are numbered by element in the order of the structure's list, and are given only where an element's atoms differ by 0.05 e or more.", "A Bader charge is not an oxidation state: in a salt it's usually smaller, and in an alloy it also counts how the atoms share the space.", "Our own script averages the atoms' charges, and gives any maximum of the density on a bond between two like atoms of a non-metal or metalloid to those atoms.", "Electrons between the atoms, as in an electride, count as an atom's unless the density has a maximum there.", "The values leave out spin–orbit coupling."], "structure": {"cell": {"a": 7.56, "c": 8.261}, "sites": [["Sr", "2b", 0, 0, 0.25], ["Ir", "2c", "1/3", "2/3", 0.25], ["Al", "6h", 0.5267, 0.0534, 0.25], ["Al", "12k", 0.2091, 0.4182, 0.0117]], "relaxed_in": "r²SCAN", "starting_structure": "a guess, made by putting other elements into another crystal's structure, and relaxing or resizing it with learned potentials"}, "values": {"mean_charges_e": {"Sr": 1.34, "Ir": -5.42, "Al": 0.45}, "charges_of_unlike_sites_e": {"Al1": 0.63, "Al2": 0.36}, "mean_basin_volumes_Å3": {"Sr": 19.6, "Ir": 40.4, "Al": 16.0}}, "ground_state": {"method": "r²SCAN", "program": "our DFT code", "energy_above_hull_meV_per_atom": 1, "magnetic_order": "none"}, "run_times": {"this_property": ["Our DFT code, r²SCAN single point with Bader charges (22 atoms, 294 k-points): 14 s on 16 vCPUs (AMD EPYC)."]}}